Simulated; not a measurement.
{"property": "nucleation of a metal on a surface: a small cluster, flat against heaped", "metal": "Ru", "atoms": 2, "substrate": "bare GaN(10-10)", "series": ["Ru clusters on bare GaN(10-10), by the number of atoms", "Clusters of 2 atoms on bare GaN(10-10), by the metal", "Clusters of 2 Ru atoms, by the substrate"], "slab": "The slab was cut from the bulk crystal, with 4 bilayers and a bare, relaxed back. The lowest 2 are held. Its cell has 96 atoms.", "method": "Plane-wave PAW DFT, with a dipole correction, a 2×2 k-mesh and 0.03 eV of Gaussian smearing, from which the energies are extrapolated to none. r²SCAN+rVV10 (cutoff 510 eV) chose the structures. PBEsol (510 eV) and rev-vdW-DF2 (510 eV) relaxed those again wherever they give a value, with no wider search. All are on r²SCAN+rVV10's lattice. HSE06+D3(BJ) (510 eV) gives single points on r²SCAN+rVV10's structures. In the DFT code each final energy had a search for lower electronic states with collinear spins, which doesn't try every magnetic order. There is no spin–orbit, zero-point or thermal term, and no vibrations were calculated. The free atom is in each method's lowest state, which needn't be the real atom's.", "search": "The learned potentials PET-MAD-S v1.6.0 and PET-OMat-S v1.0.0 (with D3) and a third one relaxed 350 random, grown and altered starts, and any that split or came within 4.3 Å of its periodic image was dropped. r²SCAN+rVV10 at 450 eV on a 1×1 k-mesh shifted off Γ began to relax 10 of their low structures, and went on with 3, of which 2 had the full settings. A potential also chose some of the relaxations' steps, but every structure here ends on DFT's own forces (at most 0.06 eV/Å, or 0.08 in the other relaxed methods).", "definitions": "A cluster is heaped if an atom sits on top of others, or stands over 1.2 Å above one and clearly further from the slab, so an upright one counts. Any other is called flat, and can be tilted, puckered or even three-dimensional. Either may be a saddle. One under which a bond of the slab has parted counts apart, as reacted. Reactions, alloying and defects weren't searched for. But for their difference, the energies are of the lower of flat and heaped, and a positive binding is a gain.", "known_errors": "This method missed our own marks against measurements. In r²SCAN+rVV10, dimers' binding on metals had a median error of 47% (0.09 eV; always guessing the measured median gives 34%), too strong in 6 of 14, with the right sign in 10 of 11 changes over 0.1 eV. Lone atoms' binding, nearly all on metals, had a median error of 26% (0.53 eV; always guessing the measured median gives 15%), too strong in 21 of 26, with the right sign in 48 of 62 changes over 0.1 eV. Whether the flat cluster of six is the lower gave the observed wetting in 50 of 59 pairs, and wrongly said 'wets' in 9 and 'does not wet' in 0, while guessing that metals alone are wetted gets 50. No nitride, silica or passivated face was among these. A search of twice the effort from another seed, on 25 random pairs of this sort, ended over 0.1 eV lower for 8 of 129 structures and as much higher for 1 (by at most 1.2 eV, or 11% of that one's binding against free atoms). It found 6 forms that the first hadn't, and missed 3. With a denser mesh (and a metal one layer thicker) or a wider sheet, the binding per atom of 12 clusters of four against free atoms moved by at most 0.09 eV (2%). Heaped less flat moved by at most 0.11 eV (10% of its mean size), but for one case whose new search missed the lowest heap, by 2.0 eV.", "doubts": ["Some of these results are doubtful; see the notes after them."], "energies_eV": {"binding per atom, against lone adatoms": {"r²SCAN+rVV10": 1.1, "PBEsol": 1.2, "rev-vdW-DF2": 1.25, "HSE06+D3(BJ)": 0.91}, "binding of the last atom, against a lone adatom": {"r²SCAN+rVV10": 2.19, "PBEsol": 2.41, "rev-vdW-DF2": 2.49, "HSE06+D3(BJ)": 1.81}, "energy per atom over the bulk metal": {"r²SCAN+rVV10": 2.59, "PBEsol": 2.9, "rev-vdW-DF2": 2.6}, "binding per atom, against free atoms": {"r²SCAN+rVV10": 4.08, "PBEsol": 4.86, "rev-vdW-DF2": 4.56, "HSE06+D3(BJ)": 3.67}}, "agreement_on_the_sign": {"binding per atom, against lone adatoms": "all 4 methods agree"}, "forms_not_found": {"heaped": "Of the heaped structures that r²SCAN+rVV10 followed, 1 became flat."}, "structures_in_r²SCAN+rVV10": {"surface_cell_ang": [[10.85, 0.0], [-4.94, 9.09]], "flat": {"shape": "a line", "raised_atoms": 0, "distances_between_neighbours_ang": [2.27], "each_atom's_nearest_in_the_slab_ang": ["N 1.99", "N 1.99"], "heights_over_the_clean_slab's_highest_atom_but_H_ang": [1.6, 1.6], "largest_move_of_a_slab_atom_but_H_ang": 0.39, "bader_charge_e": 0.31, "atoms'_Hirshfeld_moments_muB": [1.1, 1.1], "moment_of_the_cell_muB": 2.0, "highest_filled_and_lowest_empty_level_on_the_mesh_from_the_vacuum_eV": [-4.42, -3.81], "binding_within_the_cluster_lifted_off_and_frozen_eV": 2.82, "binding_of_that_frozen_cluster_to_the_slab_eV": 5.34, "distance_to_its_periodic_image_ang": 8.9, "atoms_from_its_middle_ang": ["Ru -1.00 -0.54 0.00", "Ru 1.00 0.54 0.00"], "nearest_slab_atoms_ang": ["N -0.82 -1.76 -1.56", "N 1.92 -0.27 -1.56", "Ga -2.31 1.05 -1.51", "Ga 0.38 2.51 -1.51", "Ga 0.22 -0.41 -2.58", "N -0.68 1.25 -2.62", "Ga -2.59 -2.00 -2.44", "Ga 3.09 1.08 -2.44"]}}, "states_in_HSE06+D3(BJ)": {"flat": {"moment_of_the_cell_muB": 2.0, "highest_filled_and_lowest_empty_level_on_the_mesh_from_the_vacuum_eV": [-4.92, -3.29]}, "clean slab": {"band_edges_from_the_vacuum_on_a_2x2_mesh_through_Gamma_eV": [-6.27, -3.46]}}, "lone_adatom": {"binding_against_the_free_atom_eV": {"r²SCAN+rVV10": 2.98, "PBEsol": 3.66, "rev-vdW-DF2": 3.31, "HSE06+D3(BJ)": 2.76}, "in_r²SCAN+rVV10": {"each_atom's_nearest_in_the_slab_ang": ["N 2.16, N 2.17"], "heights_over_the_clean_slab's_highest_atom_but_H_ang": [1.44], "largest_move_of_a_slab_atom_but_H_ang": 0.27, "bader_charge_e": 0.31, "atoms'_Hirshfeld_moments_muB": [2.1], "moment_of_the_cell_muB": 2.0, "highest_filled_and_lowest_empty_level_on_the_mesh_from_the_vacuum_eV": [-4.54, -3.85]}}, "free_atom's_unpaired_electrons": {"r²SCAN+rVV10": 4.0, "PBEsol": 4.0, "rev-vdW-DF2": 4.0, "HSE06+D3(BJ)": 4.0}, "bulk_metal_cohesive_energy_eV": {"r²SCAN+rVV10": 6.67, "PBEsol": 7.77, "rev-vdW-DF2": 7.16}, "clean_slab_in_r²SCAN+rVV10": {"band_edges_from_the_vacuum_on_a_2x2_mesh_through_Gamma_eV": [-5.87, -3.91]}, "notes_on_the_results": {"doubts": ["The lone adatom is only metastable. A separate search found one that stretches or opens a bond of the surface, and is more strongly bound by 0.11 eV in r²SCAN+rVV10 (4% of its binding)."]}, "run_times": ["relaxations with a learned potential, and not DFT, 5 runs (97 to 98 atoms): 1 to 15 s each on one shared H100.", "search for a cluster's structures on the learned potential PET-MAD-S v1.6.0, 2 runs (97 to 98 atoms): 249 to 488 s each on 8 vCPUs (AMD EPYC).", "search for a cluster's structures on the learned potential PET-OMat-S v1.0.0, 2 runs (97 to 98 atoms): 203 to 423 s each on 8 vCPUs (AMD EPYC).", "r²SCAN+rVV10 points of a first look at a cluster, in the DFT code, 9 runs (97 to 98 atoms): 219 to 1,038 s each on 8 vCPUs (AMD EPYC, Intel Xeon).", "r²SCAN+rVV10 points of a first look at a cluster (first steps chosen on PET-MAD-S v1.6.0, corrected to them), in the DFT code, 5 runs (97 to 98 atoms): 264 to 832 s each on 8 vCPUs (AMD EPYC, Intel Xeon).", "r²SCAN+rVV10 points of a first look at a cluster (first steps chosen on PET-OMat-S v1.0.0, corrected to them), in the DFT code, 4 runs (97 to 98 atoms): 214 to 476 s each on 8 vCPUs (AMD EPYC, Intel Xeon).", "r²SCAN+rVV10 points that relax a cluster, in the DFT code, 5 runs (97 to 98 atoms): 16 to 22 s each on one H100.", "r²SCAN+rVV10 points that relax a cluster (first steps chosen on PET-MAD-S v1.6.0, corrected to them), in the DFT code, 2 runs (98 atoms): 39 to 52 s each on one H100.", "r²SCAN+rVV10 points that relax a cluster, with the search for lower states, in the DFT code, 2 runs (97 to 98 atoms): 24 to 45 s each on one H100.", "r²SCAN+rVV10 points that relax a cluster, with the search for lower states (first steps chosen on PET-MAD-S v1.6.0, corrected to them), in the DFT code (98 atoms): 99 s on one H100.", "PBEsol points that relax a cluster, with the search for lower states, in the DFT code, 2 runs (97 to 98 atoms): 22 to 23 s each on one H100.", "rev-vdW-DF2 points that relax a cluster, with the search for lower states, in the DFT code, 2 runs (97 to 98 atoms): 24 to 30 s each on one H100.", "HSE06+D3(BJ) single point of a cluster on its slab, with the search for lower states, in the DFT code, 2 runs (97 to 98 atoms): 70 to 131 s each on one H100.", "r²SCAN+rVV10 single points of a cluster lifted off its slab, with the search for lower states, in the DFT code (2 atoms): 15 s on one H100.", "r²SCAN+rVV10 relaxation of a clean slab (96 atoms): 117 s on 16 vCPUs (AMD EPYC).", "test of whether clusters break a slab's bonds, on the learned potential PET-MAD-S v1.6.0 (100 atoms): 269 s on 4 vCPUs (AMD EPYC).", "test of whether clusters break a slab's bonds, on the learned potential PET-OMat-S v1.0.0 (100 atoms): 190 s on 4 vCPUs (AMD EPYC).", "drawing of a cluster's random starts, 14 runs (97 to 102 atoms): 1 to 3 s each on 4 vCPUs (AMD EPYC, Intel Xeon).", "PBEsol relaxation of a clean slab, 2 runs (96 atoms): 19 to 77 s each on 16 vCPUs (AMD EPYC).", "rev-vdW-DF2 relaxation of a clean slab, 2 runs (96 atoms): 31 to 127 s each on 16 vCPUs (AMD EPYC).", "r²SCAN+rVV10 single point of a clean slab, with the search for lower states, in the DFT code (96 atoms): 79 s on 16 vCPUs (AMD EPYC).", "r²SCAN+rVV10 states of a free atom in the DFT code (1 atoms): 43 s on 8 vCPUs (AMD EPYC).", "r²SCAN+rVV10 relaxation of a bulk metal in the DFT code (2 atoms): 17 s on 8 vCPUs (AMD EPYC).", "r²SCAN+rVV10 single point of a clean slab, for its band edges, in the DFT code (96 atoms): 9 s on one H200.", "PBEsol single point of a clean slab, with the search for lower states, in the DFT code (96 atoms): 59 s on 16 vCPUs (AMD EPYC).", "PBEsol states of a free atom in the DFT code (1 atoms): 14 s on 8 vCPUs (AMD EPYC).", "PBEsol relaxation of a bulk metal in the DFT code (2 atoms): 10 s on 8 vCPUs (AMD EPYC).", "rev-vdW-DF2 single point of a clean slab, with the search for lower states, in the DFT code (96 atoms): 70 s on 16 vCPUs (AMD EPYC).", "rev-vdW-DF2 states of a free atom in the DFT code (1 atoms): 30 s on 8 vCPUs (AMD EPYC).", "rev-vdW-DF2 relaxation of a bulk metal in the DFT code (2 atoms): 11 s on 8 vCPUs (AMD EPYC).", "HSE06+D3(BJ) single point of a clean slab, with the search for lower states, in the DFT code (96 atoms): 40 s on one H100.", "HSE06+D3(BJ) states of a free atom in the DFT code (1 atoms): 48 s on 8 vCPUs (AMD EPYC).", "HSE06+D3(BJ) single point of a clean slab, for its band edges, in the DFT code (96 atoms): 11 s on one H100."]}